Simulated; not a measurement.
{"formula": "Bi4CrS7", "space_group": "C2/m", "property": "phonon spectrum", "method": {"name": "harmonic phonons by finite displacements in r²SCAN", "program": "Our DFT code for the forces and phonopy 4.13 for the interpolation, with our own scripts for the force constants and sums", "known_error": "In our tests of r²SCAN, 11 of 136 crystals with a measured structure had an imaginary mode, and in 7 crystals whose lowest mode was at 20i to 73i cm⁻¹, VASP's lay within 9 cm⁻¹ of it."}, "notes": ["The force constants are from frozen waves at 6 distinct wavevectors, on a superlattice that is at least 7 Å across.", "The electrons are smeared by 0.15 eV, which weakens any anomaly that comes from the Fermi surface.", "The zone's boundary is listed only where a wave doubles the cell.", "The k-points can move a metal's low modes far: in our tests a denser mesh raised one by half in one metal, and made a large imaginary one real in another.", "The dispersion's lines are in the reciprocal axes of the conventional cell, and run from Γ up to the wave that doubles the primitive cell. A point with * is interpolated, which is least sure for the lowest branches, and can make a real mode imaginary. On a superlattice under 10 Å across, a low mode with * can be off by half or more, as one was in our test of HfVGe.", "A negative frequency is an imaginary one.", "Wavevectors q are in the reciprocal axes of the conventional cell.", "The vibrations are calculated without spin–orbit coupling, which can shift them with such heavy atoms.", "The remaining notes are on the crystal's structure and ground state.", "r²SCAN can give a metal moments that are too large, or that the real one lacks, and can choose the wrong order."], "caution": "Some of these results are doubtful; see the notes after them.", "values": {"has_imaginary_modes": true, "most_imaginary_frequency_cm-1": -145, "most_imaginary_at": "q = (1, 0, 0)", "highest_frequency_cm-1": 329, "optical_frequencies_at_gamma_cm-1": [-22, 21, 28, 44, 58, 62, 66, 71, 81, 84, 84, 108, 116, 124, 138, 142, 156, 178, 190, 193, 196, 204, 214, 216, 237, 245, 248, 258, 272, 277, 284, 293, 319], "frequencies_at_zone_boundary_cm-1": {"q = (1, 0, 0)": [-145, -1, 28, 32, 36, 38, 43, 48, 50, 58, 77, 77, 88, 94, 106, 115, 127, 152, 176, 179, 183, 183, 185, 205, 212, 217, 226, 228, 244, 255, 266, 276, 277, 283, 295, 320], "q = (1, 0, 1/2)": [-145, 15, 29, 31, 37, 38, 43, 46, 50, 55, 75, 76, 91, 93, 106, 118, 128, 152, 170, 174, 184, 185, 198, 205, 210, 212, 219, 237, 244, 250, 269, 270, 278, 283, 299, 320], "q = (1/2, 1/2, 0)": [-30, 34, 43, 54, 54, 56, 58, 63, 64, 66, 82, 90, 96, 103, 117, 125, 136, 146, 163, 166, 173, 186, 207, 209, 212, 215, 219, 230, 238, 239, 243, 263, 277, 278, 282, 316], "q = (1/2, 1/2, 1/2)": [-27, 31, 45, 49, 52, 56, 58, 61, 67, 68, 81, 88, 97, 103, 118, 124, 135, 146, 164, 168, 169, 184, 206, 208, 213, 217, 217, 235, 239, 239, 240, 268, 273, 277, 282, 317], "q = (0, 0, 1/2)": [-25, 14, 19, 20, 26, 37, 38, 53, 62, 73, 73, 78, 83, 84, 114, 118, 125, 138, 142, 154, 178, 191, 193, 196, 203, 216, 239, 244, 245, 248, 255, 269, 274, 284, 294, 329]}, "dispersion_cm-1": {"(ζ, 0, 0)": {"ζ = 0": [-22, 0, 0, 0, 21, 28, 44, 58, 62, 66, 71, 81, 84, 84, 108, 116, 124, 138, 141, 156, 178, 190, 193, 196, 204, 214, 216, 237, 245, 248, 258, 272, 277, 284, 293, 319], "ζ = 1/2*": [-94, 13, 22, 27, 36, 38, 39, 48, 56, 57, 69, 77, 87, 103, 110, 115, 120, 150, 155, 171, 176, 183, 195, 197, 209, 216, 217, 227, 244, 250, 263, 273, 279, 289, 295, 320], "ζ = 1": [-145, -1, 28, 32, 36, 38, 43, 48, 50, 58, 77, 77, 88, 94, 106, 115, 127, 152, 176, 179, 183, 183, 185, 205, 212, 217, 226, 228, 244, 255, 266, 276, 277, 283, 295, 320]}, "(0, ζ, 0)": {"ζ = 0": [-22, 0, 0, 0, 21, 28, 44, 58, 62, 66, 71, 81, 84, 84, 108, 116, 124, 138, 141, 156, 178, 190, 193, 196, 204, 214, 216, 237, 245, 248, 258, 272, 277, 284, 293, 319], "ζ = 1/2*": [8, 42, 43, 51, 52, 52, 59, 64, 66, 72, 87, 87, 96, 109, 113, 140, 142, 144, 145, 168, 180, 184, 188, 199, 212, 218, 221, 232, 236, 241, 246, 266, 276, 282, 283, 316], "ζ = 1": [-145, -1, 28, 32, 36, 38, 43, 48, 50, 58, 77, 77, 88, 94, 106, 115, 127, 152, 176, 179, 183, 183, 185, 205, 212, 217, 226, 228, 244, 255, 266, 276, 277, 283, 295, 320]}, "(0, 0, ζ)": {"ζ = 0": [-22, 0, 0, 0, 21, 28, 44, 58, 62, 66, 71, 81, 84, 84, 108, 116, 124, 138, 141, 156, 178, 190, 193, 196, 204, 214, 216, 237, 245, 248, 258, 272, 277, 284, 293, 319], "ζ = 1/4*": [-24, 10, 12, 20, 20, 29, 45, 56, 62, 69, 72, 80, 83, 84, 113, 116, 125, 138, 142, 155, 178, 192, 193, 194, 203, 216, 229, 238, 245, 246, 258, 270, 276, 283, 294, 325], "ζ = 1/2": [-25, 14, 19, 20, 26, 37, 38, 53, 62, 73, 73, 78, 83, 84, 114, 118, 125, 138, 142, 154, 178, 191, 193, 196, 203, 216, 239, 244, 245, 248, 255, 269, 274, 284, 294, 329]}}, "density_of_states": {"bin_width_cm-1": 20, "percent_of_modes": [1, 6, 10, 10, 7, 5, 4, 5, 6, 8, 8, 9, 5, 7, 4, 2, 1], "percent_imaginary": 1.8}, "mean_frequency_cm-1": null, "zero_point_energy_meV_per_atom": null, "vibrational_entropy_J_per_K_mol_atoms": null, "isochoric_heat_capacity_J_per_K_mol_atoms": null}, "structure": {"cell": {"a": 12.795, "b": 3.982, "c": 11.932, "beta": 104.35}, "sites": [["Bi", "4i", 0.1202, 0, 0.4232], ["Bi", "4i", 0.3169, 0, 0.1583], ["Cr", "2a", 0, 0, 0], ["S", "2d", 0, 0.5, 0.5], ["S", "4i", 0.0323, 0, 0.8092], ["S", "4i", 0.2537, 0, 0.6394], ["S", "4i", 0.3548, 0, 0.9523]], "relaxed_in": "r²SCAN", "starting_structure": "a guess, made by putting other elements into another crystal's structure, and relaxing or resizing it with learned potentials"}, "ground_state": {"method": "r²SCAN", "program": "our DFT code", "energy_above_hull_meV_per_atom": 55, "magnetic_order": "ferromagnetic", "kind_of_order_is_decided_in_this_method": false}, "notes_on_the_results": {"notes": ["The imaginary modes weren't calculated again with more k-points, although too few can make one where the bands are steep.", "There are imaginary modes at 6 of the 6 wavevectors that were calculated. The lowest calculated mode is 145i cm⁻¹ at the zone-boundary point q = (1, 0, 0). It has 98% of its kinetic energy on S, and moves the atoms mostly along b. S moves furthest. So in r²SCAN the crystal would distort at 0 K, but that functional can invent such a mode in a magnetic metal. In our test it gave a stable ferromagnet (hcp Co) a mode of about 250i cm⁻¹ in two codes, where PBEsol has a real one at 266 cm⁻¹.", "The sums over the modes don't count as values, since they need every mode to be real. With every imaginary mode, which is 1.8% of all, taken as a real one of the same size, the sums over the zone give a mean frequency of 153 cm⁻¹, a zero-point energy of 28.4 meV per atom, and at 298 K an entropy of 38.8 and a heat capacity of 23.5 J/(K·mol of atoms). The lowest gap in the spectrum runs from 299 to 315 cm⁻¹.", "It's calculated as a metal, without LO–TO splitting, so if the real crystal has a gap, the top of each band of modes may be too low.", "The forces are those of its calculated ferromagnetic order at 0 K.", "The remaining notes are on the crystal's structure and ground state.", "The magnetic order is undecided, since the lowest states are too close to rank with confidence.", "The ground state's bands, in r²SCAN, touch or overlap only slightly, and that functional can close a real gap.", "Spin–orbit coupling takes the ground state's density of states at the Fermi level from 0.03 to 0.10 per eV per atom."]}, "run_times": {"this_property": ["Our DFT code, r²SCAN single point, 106 runs (spin-polarised): from 37 s (12 atoms, 256 k-points) to 2.4 min (24 atoms, 128 k-points) on 16 vCPUs, summing to 2.8 h.", "phonopy, phonon spectrum and thermal properties from given force constants (12 atoms): 2 s on 4 vCPUs (Intel Xeon).", "phonopy, phonon density of states from given force constants (12 atoms): 2 s on 4 vCPUs (Intel Xeon).", "phonopy, phonon dispersion from given force constants (12 atoms): 1 s on 4 vCPUs (Intel Xeon).", "Together these used 44 vCPU-hours."]}}